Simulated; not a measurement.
{"material": "amorphous Al₄₅La₄₄Si₁₁ oxide", "family": "silicate, aluminate and oxynitride glasses", "design": {"Al": 45, "Mg": 0, "Sr": 0, "La": 44, "Y": 0, "Sc": 0, "Ta": 0, "Ti": 0, "nitrogen": 0}, "nominal_atomic_percent": {"Al": 17.61, "La": 17.22, "Si": 4.3, "O": 60.86}, "method": "One small cell of this glass, which a learned potential quenched from the melt. r²SCAN in the DFT code relaxed the atoms without spin, in a cell whose volume the potential had set, and HSE06 was run on the result. A gap lies between a cell's highest filled and lowest empty levels at Γ, so tail and defect states count. The formation energy is from the elements' crystals and O₂ and N₂ molecules, with no correction. The quench is many orders of magnitude faster than any real melt's, and the glass has no hydrogen or pores, so a deposited film may be denser or lighter. This composition may crystallise or unmix when it is really melted.", "check_against_measurements": "None of these values has been checked against measurements.", "atoms_in_the_cell": {"Al": 14, "La": 14, "O": 48, "Si": 3}, "shows_crystalline_order": false, "formation_energy_ev_per_atom": -3.38, "r2scan_gap_ev": 4.284, "hse06_gap_ev": 5.317, "relaxation": {"converged": true, "steps": 8, "energy_change_ev": -0.109, "largest_force_left_ev_per_angstrom": 0.038}, "structure_from_the_learned_potential": {"cubic_cell_side_angstrom": 10.433, "positions_angstrom": {"Al": [[8.695, 6.424, 7.652], [2.339, 4.469, 9.673], [8.635, 1.817, 5.453], [8.674, 0.332, 0.484], [5.084, 4.833, 4.203], [7.411, 8.125, 1.61], [2.873, 1.981, 1.294], [2.406, 10.212, 6.89], [10.428, 1.764, 2.898], [3.104, 9.126, 0.936], [8.025, 5.705, 10.275], [0.124, 6.626, 5.454], [1.472, 5.787, 7.518], [3.323, 7.75, 8.749]], "La": [[0.66, 2.041, 8.287], [7.571, 8.146, 5.195], [5.009, 1.373, 5.745], [4.411, 1.687, 9.248], [0.072, 8.592, 9.185], [5.037, 5.224, 1.058], [5.278, 5.046, 7.403], [6.525, 2.056, 2.242], [0.049, 7.907, 2.393], [7.784, 2.789, 8.952], [1.982, 4.211, 3.813], [8.604, 4.777, 3.608], [3.75, 7.634, 5.09], [6.288, 8.844, 8.992]], "O": [[1.439, 8.593, 0.718], [3.331, 0.396, 0.672], [1.893, 6.014, 5.816], [8.737, 9.007, 0.803], [6.218, 9.37, 1.892], [5.692, 6.119, 5.249], [7.497, 5.251, 8.339], [3.686, 8.816, 2.609], [9.29, 5.628, 1.245], [1.8, 2.1, 2.652], [8.175, 7.432, 3.022], [8.997, 1.27, 1.908], [0.051, 6.787, 7.289], [3.375, 9.791, 5.552], [9.874, 2.566, 4.434], [10.262, 3.564, 2.224], [4.105, 4.557, 9.455], [5.762, 2.828, 7.704], [7.071, 0.927, 10.372], [9.858, 3.688, 9.92], [6.302, 4.388, 3.029], [4.925, 0.761, 3.32], [7.082, 2.162, 4.716], [7.856, 8.011, 7.471], [2.236, 6.404, 8.952], [2.862, 1.346, 7.517], [4.606, 7.399, 7.609], [5.609, 8.942, 4.392], [4.123, 8.237, 10.22], [2.255, 2.663, 10.157], [3.777, 5.591, 3.234], [5.441, 0.059, 7.852], [2.239, 8.989, 8.128], [10.367, 8.343, 4.95], [1.459, 5.003, 0.729], [9.754, 0.46, 9.53], [7.068, 4.223, 0.323], [4.194, 3.653, 5.16], [6.808, 6.934, 0.46], [0.321, 0.024, 3.575], [9.031, 2.339, 7.079], [0.296, 5.944, 3.787], [8.815, 6.021, 5.731], [9.178, 6.742, 9.391], [0.731, 0.05, 6.375], [1.567, 4.164, 8.051], [4.425, 2.858, 1.374], [8.779, 10.43, 5.351]], "Si": [[10.338, 9.996, 5.063], [5.059, 9.62, 3.013], [10.362, 4.421, 0.846]]}}, "structure_relaxed_by_dft": {"cubic_cell_side_angstrom": 10.433, "positions_angstrom": {"Al": [[8.686, 6.425, 7.686], [2.303, 4.446, 9.668], [8.658, 1.824, 5.433], [8.694, 0.318, 0.497], [5.095, 4.852, 4.187], [7.432, 8.078, 1.609], [2.861, 1.964, 1.293], [2.41, 10.235, 6.878], [0.008, 1.749, 2.904], [3.116, 9.141, 0.928], [7.994, 5.653, 10.28], [0.122, 6.632, 5.475], [1.466, 5.814, 7.542], [3.321, 7.786, 8.721]], "La": [[0.64, 2.019, 8.293], [7.568, 8.147, 5.246], [5.028, 1.386, 5.726], [4.383, 1.784, 9.235], [0.063, 8.56, 9.219], [5.001, 5.233, 1.042], [5.299, 5.063, 7.395], [6.552, 2.095, 2.21], [0.056, 7.981, 2.453], [7.759, 2.741, 8.908], [2.007, 4.192, 3.811], [8.614, 4.785, 3.604], [3.761, 7.648, 5.112], [6.297, 8.958, 9.062]], "O": [[1.444, 8.596, 0.75], [3.353, 0.404, 0.635], [1.896, 6.049, 5.842], [8.755, 8.977, 0.805], [6.228, 9.321, 1.858], [5.695, 6.128, 5.249], [7.498, 5.228, 8.336], [3.713, 8.824, 2.593], [9.231, 5.569, 1.259], [1.806, 2.078, 2.664], [8.182, 7.432, 3.053], [9.009, 1.24, 1.932], [0.035, 6.798, 7.307], [3.393, 9.822, 5.553], [9.946, 2.538, 4.455], [10.258, 3.549, 2.24], [4.074, 4.496, 9.435], [5.756, 2.841, 7.633], [7.079, 0.894, 10.382], [9.811, 3.628, 9.958], [6.318, 4.439, 3.007], [4.977, 0.757, 3.272], [7.13, 2.228, 4.677], [7.836, 8.01, 7.52], [2.256, 6.424, 8.96], [2.868, 1.373, 7.497], [4.563, 7.414, 7.551], [5.624, 8.948, 4.384], [4.13, 8.272, 10.187], [2.221, 2.645, 10.157], [3.774, 5.597, 3.235], [5.484, 0.089, 7.841], [2.22, 9.024, 8.127], [10.351, 8.346, 4.99], [1.421, 4.986, 0.713], [9.759, 0.417, 9.53], [6.999, 4.158, 0.302], [4.214, 3.656, 5.128], [6.802, 6.888, 0.477], [0.338, 10.404, 3.567], [9.035, 2.31, 7.067], [0.322, 5.974, 3.803], [8.814, 6.027, 5.735], [9.174, 6.699, 9.423], [0.73, 0.075, 6.368], [1.51, 4.181, 8.056], [4.383, 2.89, 1.39], [8.778, 0.001, 5.32]], "Si": [[10.338, 9.999, 5.072], [5.096, 9.611, 2.991], [10.332, 4.396, 0.854]]}}, "run_times": ["a learned potential's quench at 7 K/ps in LAMMPS, 4 melts to a run, 4 runs (399 to 401 atoms): 2,563 to 3,088 s each on 4 vCPUs (AMD EPYC).", "a learned potential's quench of 6 small cells in LAMMPS (79 atoms): 198 s on 4 vCPUs (AMD EPYC).", "r²SCAN relaxation, 6 runs (79 to 82 atoms): 49 to 69 s each on 16 vCPUs (Intel Xeon).", "r²SCAN single point, 6 runs (79 to 82 atoms): 9 to 24 s each on 16 vCPUs (Intel Xeon).", "HSE06 single point, 6 runs (79 to 82 atoms): 21 to 37 s each on 16 vCPUs (Intel Xeon)."]}